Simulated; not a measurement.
{"property": "nucleation of a metal on a surface: a small cluster, flat against heaped", "metal": "Ir", "atoms": 4, "substrate": "α-cristobalite SiO₂(101) with 4.9 single silanols per nm²", "series": ["Ir clusters on α-cristobalite SiO₂(101) with 4.9 single silanols per nm², by the number of atoms", "Clusters of 4 atoms on α-cristobalite SiO₂(101) with 4.9 single silanols per nm², by the metal", "Clusters of 4 Ir atoms, by the substrate"], "slab": "The slab was cut from the bulk crystal, with two sheets of tetrahedra. Its lowest layers are held at the bulk's places, and their cut bonds are capped with H. Its top was annealed with the learned potential PET-MAD-S 1.6, and r²SCAN+rVV10 then chose among several forms. Its cell has 112 atoms.", "method": "Plane-wave PAW DFT, with a dipole correction, a 2×2 k-mesh and 0.03 eV of Gaussian smearing, from which the energies are extrapolated to none. r²SCAN+rVV10 (cutoff 570 eV) chose the structures. PBEsol (510 eV) and rev-vdW-DF2 (510 eV) relaxed those again wherever they give a value, with no wider search. All are on r²SCAN+rVV10's lattice. HSE06+D3(BJ) (510 eV) gives single points on r²SCAN+rVV10's structures. In the DFT code each final energy had a search for lower electronic states with collinear spins, which doesn't try every magnetic order. There is no spin–orbit, zero-point or thermal term, and no vibrations were calculated. The free atom is in each method's lowest state, which needn't be the real atom's.", "search": "The learned potentials PET-MAD-S v1.6.0 and PET-OMat-S v1.0.0 (with D3) and a third one relaxed 530 random, grown and altered starts, and any that split or came within 4.3 Å of its periodic image was dropped. r²SCAN+rVV10 at 450 eV on a 1×1 k-mesh shifted off Γ began to relax 24 of their low structures, and went on with 9, of which 4 had the full settings. A potential also chose some of the relaxations' steps, but every structure here ends on DFT's own forces (at most 0.06 eV/Å, or 0.08 in the other relaxed methods).", "definitions": "A cluster is heaped if an atom sits on top of others, or stands over 1.2 Å above one and clearly further from the slab, so an upright one counts. Any other is called flat, and can be tilted, puckered or even three-dimensional. Either may be a saddle. One under which a bond of the slab has parted counts apart, as reacted. Reactions, alloying and defects weren't searched for. But for their difference, the energies are of the lower of flat and heaped, and a positive binding is a gain.", "known_errors": "This method missed our own marks against measurements. In r²SCAN+rVV10, dimers' binding on metals had a median error of 47% (0.09 eV; always guessing the measured median gives 34%), too strong in 6 of 14, with the right sign in 10 of 11 changes over 0.1 eV. Lone atoms' binding, nearly all on metals, had a median error of 26% (0.53 eV; always guessing the measured median gives 15%), too strong in 21 of 26, with the right sign in 48 of 62 changes over 0.1 eV. Whether the flat cluster of six is the lower gave the observed wetting in 50 of 59 pairs, and wrongly said 'wets' in 9 and 'does not wet' in 0, while guessing that metals alone are wetted gets 50. No nitride, silica or passivated face was among these. A search of twice the effort from another seed, on 25 random pairs of this sort, ended over 0.1 eV lower for 8 of 129 structures and as much higher for 1 (by at most 1.2 eV, or 11% of that one's binding against free atoms). It found 6 forms that the first hadn't, and missed 3. With a denser mesh (and a metal one layer thicker) or a wider sheet, the binding per atom of 12 clusters of four against free atoms moved by at most 0.09 eV (2%). Heaped less flat moved by at most 0.11 eV (10% of its mean size), but for one case whose new search missed the lowest heap, by 2.0 eV.", "doubts": ["Some of these results are doubtful; see the notes after them."], "note": "Its flat form's atoms differ in height by 1.0 Å, so that form isn't a level layer.", "energies_eV": {"heaped less flat, for the whole cluster (positive if flat is lower)": {"r²SCAN+rVV10": -0.23, "PBEsol": -0.28, "rev-vdW-DF2": -0.23, "HSE06+D3(BJ)": -0.22}, "binding per atom, against lone adatoms": {"r²SCAN+rVV10": 2.58, "PBEsol": 2.52, "rev-vdW-DF2": 2.67, "HSE06+D3(BJ)": 2.31}, "binding of the last atom, against a lone adatom": {"r²SCAN+rVV10": 3.81, "PBEsol": 4.14, "rev-vdW-DF2": 4.18}, "energy per atom over the bulk metal": {"r²SCAN+rVV10": 3.69, "PBEsol": 3.74, "rev-vdW-DF2": 3.51}, "binding per atom, against free atoms": {"r²SCAN+rVV10": 3.89, "PBEsol": 4.63, "rev-vdW-DF2": 4.2, "HSE06+D3(BJ)": 3.4}, "binding against two clusters, of 2 and 2 atoms": {"r²SCAN+rVV10": 4.16, "PBEsol": 4.96, "rev-vdW-DF2": 4.46, "HSE06+D3(BJ)": 3.53}}, "agreement_on_the_sign": {"heaped less flat, for the whole cluster (positive if flat is lower)": "all 4 methods agree", "binding per atom, against lone adatoms": "all 4 methods agree"}, "reacted_over_the_lowest_intact_in_r²SCAN+rVV10_eV": -0.48, "structures_in_r²SCAN+rVV10": {"surface_cell_ang": [[12.86, 0.0], [-2.05, 12.69]], "flat": {"shape": "planar", "raised_atoms": 0, "distances_between_neighbours_ang": [2.28, 2.3, 2.3, 2.32, 3.25, 3.25], "each_atom's_nearest_in_the_slab_ang": ["H 2.29", "O 2.18", "O 2.14", "H 3.11"], "heights_over_the_clean_slab's_highest_atom_but_H_ang": [2.28, 1.29, 1.31, 2.32], "largest_move_of_a_slab_atom_but_H_ang": 1.39, "bader_charge_e": -0.02, "atoms'_Hirshfeld_moments_muB": [-1.0, 0.3, 0.1, -1.3], "moment_of_the_cell_muB": -2.0, "highest_filled_and_lowest_empty_level_on_the_mesh_from_the_vacuum_eV": [-4.51, -3.77], "binding_within_the_cluster_lifted_off_and_frozen_eV": 13.54, "binding_of_that_frozen_cluster_to_the_slab_eV": 1.8, "distance_to_its_periodic_image_ang": 9.8, "atoms_from_its_middle_ang": ["Ir 1.54 0.26 0.48", "Ir 0.40 -1.50 -0.51", "Ir -1.53 -0.24 -0.49", "Ir -0.41 1.48 0.52"], "nearest_slab_atoms_ang": ["O -3.32 -0.38 -1.65", "O 0.51 -3.40 -1.56", "H 2.11 1.57 -1.30", "H -0.03 -4.16 -1.30", "H -4.19 -0.71 -1.35", "Si 0.64 -2.91 -3.15", "O -1.90 1.16 -3.19", "O 1.99 -2.04 -3.19", "Si -3.17 0.19 -3.21", "O 2.44 2.16 -2.05", "O -0.67 -2.11 -3.59"]}, "heaped": {"shape": "planar", "raised_atoms": 2, "distances_between_neighbours_ang": [2.28, 2.29, 2.31, 2.32, 3.25, 3.25], "each_atom's_nearest_in_the_slab_ang": ["H 2.79", "H 3.80", "O 2.12", "H 2.13, O 2.15"], "heights_over_the_clean_slab's_highest_atom_but_H_ang": [2.95, 2.65, 1.15, 1.41], "largest_move_of_a_slab_atom_but_H_ang": 0.62, "bader_charge_e": -0.03, "atoms'_Hirshfeld_moments_muB": [-0.6, -1.4, -0.3, 0.3], "moment_of_the_cell_muB": -2.0, "highest_filled_and_lowest_empty_level_on_the_mesh_from_the_vacuum_eV": [-4.43, -3.66], "binding_within_the_cluster_lifted_off_and_frozen_eV": 13.52, "binding_of_that_frozen_cluster_to_the_slab_eV": 2.04, "distance_to_its_periodic_image_ang": 10.6, "atoms_from_its_middle_ang": ["Ir -0.89 1.01 0.91", "Ir -0.79 -1.28 0.61", "Ir 0.90 -1.02 -0.89", "Ir 0.78 1.29 -0.63"], "nearest_slab_atoms_ang": ["O 2.37 -1.75 -2.24", "H -0.96 1.64 -1.81", "O 2.18 2.39 -1.82", "H 3.01 2.54 -1.34", "H 3.29 -1.70 -1.93", "O -1.67 1.89 -2.49", "Si 2.10 -2.18 -3.83"]}, "reacted": {"shape": "planar", "distances_between_neighbours_ang": [2.3, 2.3, 2.38, 2.38, 3.26], "each_atom's_nearest_in_the_slab_ang": ["O 2.20", "O 2.27", "O 3.14, H 3.40, Si 3.41", "O 1.96, Si 2.24"], "heights_over_the_clean_slab's_highest_atom_but_H_ang": [1.06, 0.7, 1.68, 0.98], "slab_bonds_parted": {"O–Si": 1}, "largest_move_of_a_slab_atom_but_H_ang": 1.81, "bader_charge_e": -0.15, "atoms'_Hirshfeld_moments_muB": [0.9, 0.5, 0.6, 0.0], "moment_of_the_cell_muB": 2.0, "highest_filled_and_lowest_empty_level_on_the_mesh_from_the_vacuum_eV": [-4.56, -3.74], "distance_to_its_periodic_image_ang": 10.1, "atoms_from_its_middle_ang": ["Ir 0.65 1.50 -0.04", "Ir -1.45 0.64 -0.40", "Ir 1.42 -0.57 0.58", "Ir -0.62 -1.58 -0.13"], "nearest_slab_atoms_ang": ["O -1.59 -3.27 0.02", "O 1.33 3.26 -1.19", "Si -0.10 -1.56 -2.31", "O -3.64 0.92 -0.94", "H -1.34 -3.92 -0.66", "H -4.13 0.11 -0.78", "H 1.37 4.16 -0.85", "H -3.13 -2.80 -0.84", "O -1.26 -0.71 -3.09", "O -2.52 2.62 -2.45", "O 1.32 -0.81 -2.55", "Si -3.74 1.58 -2.48", "Si 1.43 2.96 -2.84", "H 4.34 0.32 -0.91", "O 2.31 1.64 -3.01"]}}, "states_in_HSE06+D3(BJ)": {"flat": {"moment_of_the_cell_muB": -2.0, "highest_filled_and_lowest_empty_level_on_the_mesh_from_the_vacuum_eV": [-4.91, -3.24]}, "heaped": {"moment_of_the_cell_muB": -2.0, "highest_filled_and_lowest_empty_level_on_the_mesh_from_the_vacuum_eV": [-4.8, -3.11]}, "clean slab": {"band_edges_from_the_vacuum_on_a_2x2_mesh_through_Gamma_eV": [-9.17, -1.4]}, "D3's_part_of_heaped_less_flat_which_can_jump_with_coordination_eV": 0.03}, "lone_adatom": {"binding_against_the_free_atom_eV": {"r²SCAN+rVV10": 1.31, "PBEsol": 2.11, "rev-vdW-DF2": 1.53, "HSE06+D3(BJ)": 1.09}, "in_r²SCAN+rVV10": {"each_atom's_nearest_in_the_slab_ang": ["H 2.03, O 2.08, O 2.15"], "heights_over_the_clean_slab's_highest_atom_but_H_ang": [-0.08], "largest_move_of_a_slab_atom_but_H_ang": 0.75, "bader_charge_e": 0.01, "atoms'_Hirshfeld_moments_muB": [0.9], "moment_of_the_cell_muB": 1.0, "highest_filled_and_lowest_empty_level_on_the_mesh_from_the_vacuum_eV": [-4.35, -3.08]}}, "free_atom's_unpaired_electrons": {"r²SCAN+rVV10": 3.0, "PBEsol": 3.0, "rev-vdW-DF2": 3.0, "HSE06+D3(BJ)": 3.0}, "bulk_metal_cohesive_energy_eV": {"r²SCAN+rVV10": 7.58, "PBEsol": 8.38, "rev-vdW-DF2": 7.71}, "clean_slab_in_r²SCAN+rVV10": {"band_edges_from_the_vacuum_on_a_2x2_mesh_through_Gamma_eV": [-8.31, -1.59]}, "other_runs": "Those of the lone adatom, the clean slab and the other references are in this pair's record of two atoms, and each smaller cluster's in its own.", "notes_on_the_results": {"doubts": ["Under the lone adatom, a slab atom over 4.5 Å away moved by 1.3 Å, so its energy may include a change of the surface itself.", "Under the flat cluster of 3, a slab atom over 4.5 Å away moved by 1.5 Å, so its energy may include a change of the surface itself.", "Under the flat cluster, a slab atom over 4.5 Å away moved by 1.4 Å, so its energy may include a change of the surface itself.", "With 1, 2, 3 and 4 Ir a reacted structure lies lower in r²SCAN+rVV10, so the intact ones that the energies use are only metastable."]}, "run_times": ["relaxations with a learned potential, and not DFT, 5 runs (116 atoms): 1 to 35 s each on one shared H100.", "search for a cluster's structures on the learned potential PET-MAD-S v1.6.0 (116 atoms): 1,979 s on 8 vCPUs (AMD EPYC).", "search for a cluster's structures on the learned potential PET-OMat-S v1.0.0 (116 atoms): 1,191 s on 8 vCPUs (AMD EPYC).", "r²SCAN+rVV10 points of a first look at a cluster, in the DFT code, 12 runs (116 atoms): 230 to 476 s each on 8 vCPUs (AMD EPYC).", "r²SCAN+rVV10 points of a first look at a cluster (first steps chosen on PET-MAD-S v1.6.0, corrected to them), in the DFT code, 6 runs (116 atoms): 238 to 445 s each on 8 vCPUs (AMD EPYC).", "r²SCAN+rVV10 points of a first look at a cluster (first steps chosen on PET-OMat-S v1.0.0, corrected to them), in the DFT code, 6 runs (116 atoms): 291 to 417 s each on 8 vCPUs (AMD EPYC).", "r²SCAN+rVV10 points that relax a cluster, in the DFT code, 7 runs (116 atoms): 92 to 1,745 s each on 8 vCPUs (AMD EPYC, Intel Xeon).", "r²SCAN+rVV10 points that relax a cluster (first steps chosen on PET-OMat-S v1.0.0, corrected to them), in the DFT code, 2 runs (116 atoms): 171 to 1,439 s each on 8 vCPUs (AMD EPYC, Intel Xeon).", "r²SCAN+rVV10 points that relax a cluster, with the search for lower states (first steps chosen on PET-OMat-S v1.0.0, corrected to them), in the DFT code (116 atoms): 1,102 s on 16 vCPUs (AMD EPYC).", "r²SCAN+rVV10 points that relax a cluster, with the search for lower states, in the DFT code, 3 runs (116 atoms): 552 to 2,592 s each on 16 vCPUs (AMD EPYC).", "PBEsol points that relax a cluster, with the search for lower states (first steps chosen on PET-OMat-S v1.0.0, corrected to them), in the DFT code (116 atoms): 241 s on 16 vCPUs (AMD EPYC).", "rev-vdW-DF2 points that relax a cluster, with the search for lower states (first steps chosen on PET-OMat-S v1.0.0, corrected to them), in the DFT code (116 atoms): 319 s on 16 vCPUs (AMD EPYC).", "HSE06+D3(BJ) single point of a cluster on its slab, with the search for lower states, in the DFT code, 2 runs (116 atoms): 157 to 185 s each on one H200.", "r²SCAN+rVV10 single points of a cluster lifted off its slab, with the search for lower states, in the DFT code, 2 runs (4 atoms): 292 to 709 s each on 8 vCPUs (AMD EPYC).", "PBEsol points that relax a cluster, with the search for lower states, in the DFT code (116 atoms): 351 s on 16 vCPUs (AMD EPYC).", "rev-vdW-DF2 points that relax a cluster, with the search for lower states, in the DFT code (116 atoms): 268 s on 16 vCPUs (AMD EPYC)."]}